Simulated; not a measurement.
{"series": "Single impacts of H at 25 eV on bare W(110), along the normal", "what_changes": "the aim", "about": "These values are gathered from the members' own records, and the series may have further members that aren't given here. A pair of members is compared in the methods that have both. The methods disagree on it if two put it in opposite orders, each by more than any stated margin, and it's otherwise too close to tell if one is within that margin. Signs are counted likewise. A percentage is null where the mean size is within the margin. Agreement between methods doesn't show that they're right.", "quantities": [{"quantity": "the share of its energy that the projectile takes away, in %", "methods_and_checks": ["Each value is from one trajectory of a neutral atom into a slab at rest, by Born–Oppenheimer dynamics in VASP in the functional that is named. It hasn't been checked against measurements. The periodic cells are small, which can change what leaves and the damage. Such cells were tested against much larger ones with Ar, on a learned potential. Where either cell lost an atom off its top, both lost as many in about 70%. The counts of broken bonds differed by 28% of their mean. Bonds are judged by distance."], "members": [{"member": "a point 0.1 Å from the highest W atom", "note": "In r²SCAN: The H is reflected, and keeps 24.55 eV (98.2% of its energy). Nothing else leaves within 70 fs. No bond is left broken or new. The share leaves out the H's loss to the metal's electrons, which may well be the larger.", "r²SCAN": 98.2}, {"member": "point 1 of an evenly scattered sequence", "note": "In r²SCAN: The H is reflected, and keeps 22.91 eV (91.6% of its energy). Nothing else leaves within 56 fs. No bond is left broken or new. The share leaves out the H's loss to the metal's electrons, which may well be the larger. Its own record lists a doubt.", "r²SCAN": 91.6}]}, {"quantity": "the projectile's greatest depth beneath the host's highest atom, in Å", "methods_and_checks": ["Each value is from one trajectory of a neutral atom into a slab at rest, by Born–Oppenheimer dynamics in VASP in the functional that is named. It hasn't been checked against measurements."], "members": [{"member": "a point 0.1 Å from the highest W atom", "r²SCAN": -0.8}, {"member": "point 1 of an evenly scattered sequence", "note": "Its own record lists a doubt.", "r²SCAN": 6.05}]}, {"quantity": "the greatest kinetic energy of any of the slab's atoms, in eV", "methods_and_checks": ["Each value is from one trajectory of a neutral atom into a slab at rest, by Born–Oppenheimer dynamics in VASP in the functional that is named. It hasn't been checked against measurements."], "members": [{"member": "a point 0.1 Å from the highest W atom", "r²SCAN": 0.52}, {"member": "point 1 of an evenly scattered sequence", "note": "Its own record lists a doubt.", "r²SCAN": 0.45}]}, {"quantity": "the potential energy at the step with the greatest force on the projectile, in eV", "methods_and_checks": ["Single points in VASP on structures from one r²SCAN trajectory for each member, counted from the slab at rest and the projectile far away. All the methods share those structures, and what an impact leaves is partly chance, so their agreement doesn't make a jump between members a trend. No such energy has been checked against a measurement."], "members": [{"member": "a point 0.1 Å from the highest W atom", "r²SCAN": 24.71, "r²SCAN+rVV10": 24.7, "PBEsol": 24.66, "RPBE": 25.1}, {"member": "point 1 of an evenly scattered sequence", "note": "Its own record lists a doubt.", "r²SCAN": 20.91, "r²SCAN+rVV10": 20.89, "PBEsol": 20.68, "RPBE": 21.22}], "agreement": {"margin": 0.2, "all methods": {"on_each_member's_sign": {"agree": 2, "disagree": 0}, "on_each_pair's_order": {"agree": 1, "disagree": 0}}, "r²SCAN+rVV10 against r²SCAN": {"on_each_member's_sign": {"agree": 2, "disagree": 0}, "on_each_pair's_order": {"agree": 1, "disagree": 0}, "mean_difference": -0.015, "mean_absolute_difference_as_percent_of_the_mean_size": 0.1, "mean_absolute_difference_in_changes_between_members_as_percent_of_their_mean_size": 0.3}, "PBEsol against r²SCAN": {"on_each_member's_sign": {"agree": 2, "disagree": 0}, "on_each_pair's_order": {"agree": 1, "disagree": 0}, "mean_difference": -0.14, "mean_absolute_difference_as_percent_of_the_mean_size": 0.6, "mean_absolute_difference_in_changes_between_members_as_percent_of_their_mean_size": 4.7}, "RPBE against r²SCAN": {"on_each_member's_sign": {"agree": 2, "disagree": 0}, "on_each_pair's_order": {"agree": 1, "disagree": 0}, "mean_difference": 0.35, "mean_absolute_difference_as_percent_of_the_mean_size": 1.5, "mean_absolute_difference_in_changes_between_members_as_percent_of_their_mean_size": 2.1}}}]}